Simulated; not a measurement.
{"material": "R-3m MgB₉N(0001) on C2/c CaGa₄O₇(100)", "family": "junctions of semiconductors and insulators", "design": {"substrate": "CaGa4O7", "film": "MgB9N", "fit": 1}, "method": "One abrupt interface between two stoichiometric slabs in vacuum, at 0 K, with the film strained to the substrate. Each crystal was relaxed beforehand in r²SCAN+rVV10 in VASP. The learned potential PET-MAD ranked its faces and endings, and with D3 chose the arrangement, and but for a ferromagnet set the film's thinning and inner displacements and each slab's far face, which DFT holds as they are. r²SCAN+rVV10 in our DFT code (PAW, 480 eV, dipole correction) relaxed up to 6 Å on each side of the interface, and the same atoms of each slab alone, for up to three pairs of endings. The values are those of the pair with the highest work of separation less what its two cuts cost in the potential. Band edges are those of the unstrained bulk crystals in HSE06, plus any spin–orbit shift from r²SCAN in VASP, lined up by the atoms' potentials in each slab's middle, and followed to the interface along any field there.", "check_against_measurements": {"summary": "The valence offsets were compared with published measurements on 103 pairs, whatever face was measured, and the conduction offsets on 40, many of them derived from measured gaps. They were 0.91 and 0.93 eV off (root mean square). Half of the valence offsets were within 0.38 eV, but 19 missed by over 1 eV, and the worst by 3.9 eV. Sorted afterwards, those with a face that is said to be made neutral by a partly filled plane, or with a warning of a field, did no better than predicting no change, and those with a gap of over 6 eV were about 1.2 eV off. The work and the dipole are unchecked. About a fifth of the library was added after this comparison: most of its magnets, ordered alloys and semimetals, every crystal of over 24 atoms, and those with Pr, Nd or a noble gas.", "properties": {"valence offset": {"bar": "missed, with a mean error in a change of 0.92 eV, against a bar of 0.35 and 1.76 for predicting no change", "least_change_taken_as_resolved": "0.95 eV"}, "conduction offset": {"bar": "missed, with a mean error in a change of 0.70 eV, against a bar of 0.35 and 1.42 for predicting no change", "least_change_taken_as_resolved": "0.95 eV"}}}, "known_limit": "Where a line on other endings gives only their values, their warnings weren't printed. Such an ending may have a field, charge in its bands, next to no gap or rearranged atoms, as about half of those in a test of junctions did. Our DFT code often warns that a k-mesh, which is shifted off Γ, lacks the crystal's symmetry. For 107 bulk crystals with that warning, the HSE06 gaps were within 0.1 eV of VASP's. Its effect on the slabs is untested.", "warnings": ["Nothing tests whether the two crystals would react, or whether this interface could be grown. Other faces, endings or oxygen contents can give very different values."], "caution": "Some of these results are doubtful; see the notes after them.", "substrate": {"formula": "CaGa4O7", "space_group": "C2/c", "lattice_lengths_A": [13.099, 9.117, 5.619], "face": "(100)", "cells_in_the_ending": 1, "outer_planes_before_relaxing": "O₂, Ga₂ at 0.4 Å, Ga₂O₄ at 1.0 Å, Ca₂O₂ at 2.4 Å", "hse06_gap_eV": 4.48, "spin_orbit_coupling_included": true, "bare_ionisation_energy_eV": 8.28, "bare_electron_affinity_eV": 3.8}, "film": {"formula": "MgB9N", "space_group": "R-3m", "lattice_lengths_A": [5.476, 5.476, 19.963], "face": "(0001)", "cells_in_the_ending": 1, "outer_planes_before_relaxing": "MgB₃, B₃ at 1.4 Å, N at 2.1 Å, B₃ at 2.4 Å", "hse06_gap_eV": 2.35, "spin_orbit_coupling_included": false, "bare_ionisation_energy_eV": 5.37, "bare_electron_affinity_eV": 3.02}, "fit": "2 cells of MgB₉N(0001) on 1 of CaGa₄O₇(100), with [1-210] along [001], in 51.2 Å² and 204 atoms; the film is strained by +2.6% and −3.9% in the plane and +0.5% along its normal", "values": {"valence_offset_eV": 3.76, "conduction_offset_eV": 1.62, "work_of_separation_J_per_m2": 2.53, "shortest_distance_across_A": 1.4, "interface_dipole_eV": 0.85, "alignment": "staggered (type II), with the lower conduction edge in CaGa₄O₇ and the higher valence edge in MgB₉N"}, "standard_errors": {"valence_offset_eV": 0.07, "conduction_offset_eV": 0.07}, "definitions": {"valence_offset_eV": "The film's valence edge less the substrate's.", "conduction_offset_eV": "The film's conduction edge less the substrate's.", "work_of_separation_J_per_m2": "The energy to part the interface into two relaxed slabs, with the film still strained.", "shortest_distance_across_A": "The shortest distance between an atom of the substrate and one of the film.", "interface_dipole_eV": "How far joining raises the film's levels against the substrate's, from where a common vacuum level puts them.", "standard_errors": "Rough allowances for tied endings, a field in a slab or charge in r²SCAN's bands. They aren't statistical, and leave out the method's own error."}, "search": ["the learned potential PET-MAD, with D3's dispersion, relaxed 32 placings of 3 pairs of endings, and has a work of separation of 2.63 J/m² for this one", "CaGa₄O₇ ends, before relaxing and in one cell of its face, in O₂, Ga₂ at 0.4 Å, Ga₂O₄ at 1.0 Å, Ca₂O₂ at 2.4 Å", "MgB₉N ends, before relaxing and in one cell of its face, in MgB₃, B₃ at 1.4 Å, N at 2.1 Å, B₃ at 2.4 Å"], "other_endings": ["in the same DFT with CaGa₄O₇ ending in CaO, Ga₂O₄ at 1.5 Å, Ga₂ at 2.0 Å, O₂ at 2.4 Å, which ranks 0.77 J/m² behind: valence offset +3.16 eV, conduction offset +1.03 eV, dipole +1.21 eV and work of separation 1.60 J/m²", "in the same DFT with CaGa₄O₇ ending in Ca₂O₂, Ga₂O₄ at 1.5 Å, Ga₂ at 2.0 Å, O₂ at 2.4 Å, which ranks 0.97 J/m² behind: valence offset +2.88 eV, conduction offset +0.75 eV, dipole +2.03 eV and work of separation 1.60 J/m²"], "bonding": "shortest distance across 1.40 Å (B–O, the film's atom first); contacts within 1.17 times their covalent radii and 0.7 Å of both atoms' shortest: B–O 3.9 per nm² at 1.40 Å, B–Ga 3.9 per nm² at 2.04 Å, Mg–O 3.9 per nm² at 2.27–2.39 Å", "structure": {"cell_A": [[5.619, 0.0, 0.0], [0.0, 9.117, 0.0], [0.0, 0.0, 51.2]], "symbols": "O O Ga Ga Ga Ga O O O O Ca Ca O O O O O O Ga Ga Ga Ga O O O O Ga Ga Ga Ga O O O O Ca Ca O O O O O O Ga Ga Ga Ga O O O O Ga Ga Ga Ga O O O O Ca Ca O O O O O O Ga Ga Ga Ga O O Mg B B B B B B N B B B B B B N B B B B B B Mg Mg B B B B B B N B B B B B B N B B B B B B Mg Mg B B B B B B N B B B B B B N B B B B B B Mg Mg B B B B B B N B B B B B B N B B B B B B Mg Mg B B B B B B N B B B B B B N B B B B B B Mg Mg B B B B B B N B B B B B B N B B B B B B Mg", "substrate_atoms": 72, "positions_from_the_learned_potential_A": [[2.09, 5.29, 6.77], [4.9, 3.83, 6.77], [0.72, 8.23, 7.46], [3.53, 0.88, 7.47], [0.45, 5.01, 7.44], [3.26, 4.1, 7.44], [2.48, 8.51, 7.59], [5.29, 0.6, 7.58], [5.39, 6.77, 7.64], [2.58, 2.34, 7.64], [0.81, 2.08, 9.1], [3.62, 7.04, 9.11], [0.5, 4.29, 9.2], [3.31, 4.82, 9.2], [4.61, 2.23, 10.47], [1.8, 6.89, 10.47], [2.04, 0.62, 10.48], [4.85, 8.5, 10.48], [4.15, 3.98, 10.58], [1.34, 5.13, 10.58], [3.77, 0.75, 11.11], [0.96, 8.36, 11.11], [2.46, 3.98, 11.53], [5.26, 5.14, 11.53], [3.73, 0.58, 12.98], [0.93, 8.54, 12.98], [2.35, 3.78, 13.39], [5.16, 5.34, 13.39], [2.08, 0.57, 13.89], [4.89, 8.54, 13.89], [4.07, 3.96, 13.98], [1.26, 5.16, 13.98], [1.49, 2.28, 13.98], [4.3, 6.84, 13.98], [2.53, 6.43, 15.42], [5.34, 2.69, 15.42], [2.53, 8.78, 15.42], [5.34, 0.34, 15.42], [0.76, 6.84, 16.86], [3.57, 2.28, 16.86], [3.8, 5.16, 16.86], [0.99, 3.96, 16.86], [0.17, 8.54, 16.95], [2.98, 0.57, 16.95], [5.53, 5.34, 17.45], [2.72, 3.78, 17.45], [4.14, 8.54, 17.86], [1.33, 0.58, 17.86], [5.51, 5.16, 19.38], [2.69, 3.97, 19.36], [3.94, 8.31, 19.67], [1.12, 0.85, 19.66], [3.85, 5.14, 20.24], [1.06, 3.97, 20.24], [5.61, 8.65, 20.33], [2.81, 0.54, 20.27], [3.13, 6.78, 20.25], [0.3, 2.35, 20.28], [4.35, 1.48, 21.76], [1.57, 7.67, 21.7], [4.24, 4.42, 21.94], [1.48, 4.63, 21.96], [2.99, 2.23, 23.67], [0.24, 6.88, 23.48], [0.42, 0.47, 22.97], [3.28, 8.7, 22.77], [2.87, 4.04, 23.3], [0.05, 5.07, 23.14], [2.01, 0.54, 23.92], [4.77, 8.43, 23.85], [1.53, 4.76, 24.51], [4.41, 4.58, 24.44], [0.82, 0.58, 44.43], [1.21, 3.01, 44.34], [5.21, 2.98, 44.38], [0.39, 4.36, 44.35], [2.35, 2.49, 43.21], [4.11, 2.47, 43.21], [3.23, 0.99, 43.19], [0.42, 0.51, 42.4], [4.7, 1.17, 42.13], [1.75, 1.18, 42.1], [3.23, 3.61, 42.13], [1.75, 2.8, 41.5], [4.71, 2.79, 41.51], [0.42, 4.91, 41.5], [0.42, 3.45, 41.15], [4.12, 1.48, 40.45], [2.34, 1.48, 40.44], [3.23, 2.99, 40.47], [5.15, 0.99, 39.19], [1.31, 0.98, 39.19], [3.23, 4.07, 39.19], [0.42, 3.52, 39.07], [3.23, 2.02, 37.87], [4.12, 4.56, 37.75], [2.35, 4.55, 37.74], [0.42, 1.47, 37.75], [5.15, 4.04, 36.48], [1.32, 4.04, 36.48], [0.42, 2.53, 36.47], [3.23, 2.06, 35.79], [1.9, 2.72, 35.45], [4.56, 2.72, 35.45], [3.23, 0.61, 35.44], [4.56, 4.34, 34.8], [1.9, 4.34, 34.8], [0.42, 1.89, 34.81], [3.23, 5.0, 34.46], [1.32, 3.02, 33.76], [5.15, 3.02, 33.77], [0.42, 4.52, 33.78], [2.35, 2.51, 32.5], [4.12, 2.5, 32.5], [3.23, 1.03, 32.5], [3.23, 5.04, 32.38], [0.42, 3.54, 31.18], [4.12, 1.52, 31.06], [2.35, 1.51, 31.05], [3.23, 2.99, 31.06], [5.16, 1.01, 29.82], [1.32, 1.01, 29.81], [3.23, 4.08, 29.78], [0.41, 3.61, 29.11], [4.71, 4.27, 28.74], [1.74, 4.26, 28.75], [0.42, 2.16, 28.78], [4.56, 1.32, 28.16], [1.91, 1.34, 28.12], [3.22, 3.44, 28.13], [3.24, 1.98, 27.83], [4.1, 4.54, 27.06], [2.31, 4.53, 27.05], [0.42, 1.58, 27.11], [4.84, 3.95, 25.63], [1.35, 4.05, 25.74], [0.26, 2.78, 25.96], [3.62, 1.84, 25.72], [3.63, 5.14, 44.43], [4.02, 7.57, 44.34], [2.4, 7.54, 44.38], [3.2, 8.92, 44.35], [5.16, 7.05, 43.21], [1.3, 7.03, 43.21], [0.42, 5.55, 43.19], [3.23, 5.07, 42.4], [1.9, 5.73, 42.13], [4.56, 5.74, 42.1], [0.42, 8.17, 42.13], [4.56, 7.36, 41.5], [1.9, 7.35, 41.51], [3.23, 0.35, 41.5], [3.23, 8.01, 41.15], [1.31, 6.04, 40.45], [5.15, 6.04, 40.44], [0.42, 7.55, 40.47], [2.35, 5.55, 39.19], [4.12, 5.54, 39.19], [0.42, 8.63, 39.19], [3.23, 8.08, 39.07], [0.42, 6.58, 37.87], [1.31, 9.11, 37.75], [5.16, 9.11, 37.74], [3.23, 6.03, 37.75], [2.34, 8.6, 36.48], [4.13, 8.6, 36.48], [3.23, 7.09, 36.47], [0.42, 6.62, 35.79], [4.71, 7.28, 35.45], [1.75, 7.28, 35.45], [0.42, 5.17, 35.44], [1.75, 8.9, 34.8], [4.71, 8.9, 34.8], [3.23, 6.45, 34.81], [0.42, 0.44, 34.46], [4.13, 7.58, 33.76], [2.34, 7.57, 33.77], [3.23, 9.08, 33.78], [5.15, 7.07, 32.5], [1.31, 7.06, 32.5], [0.42, 5.59, 32.5], [0.42, 0.48, 32.38], [3.23, 8.1, 31.18], [1.31, 6.08, 31.06], [5.16, 6.07, 31.05], [0.42, 7.55, 31.06], [2.34, 5.58, 29.78], [4.13, 5.59, 29.78], [0.43, 8.62, 29.78], [3.24, 8.16, 29.08], [1.91, 8.83, 28.74], [4.57, 8.82, 28.75], [3.23, 6.71, 28.73], [1.73, 5.87, 28.09], [4.71, 5.88, 28.06], [0.44, 8.01, 28.1], [0.42, 6.55, 27.72], [1.34, 0.05, 27.06], [5.17, 0.04, 27.07], [3.21, 6.07, 27.05], [2.37, 8.78, 25.73], [4.17, 8.62, 25.8], [3.18, 7.36, 26.02], [0.78, 6.9, 25.59]], "relaxed_positions_A": [[2.09, 5.29, 6.77], [4.9, 3.83, 6.77], [0.72, 8.23, 7.46], [3.53, 0.88, 7.47], [0.45, 5.01, 7.44], [3.26, 4.1, 7.44], [2.48, 8.51, 7.59], [5.29, 0.6, 7.58], [5.39, 6.77, 7.64], [2.58, 2.34, 7.64], [0.81, 2.08, 9.1], [3.62, 7.04, 9.11], [0.5, 4.29, 9.2], [3.31, 4.82, 9.2], [4.61, 2.23, 10.47], [1.8, 6.89, 10.47], [2.04, 0.62, 10.48], [4.85, 8.5, 10.48], [4.15, 3.98, 10.58], [1.34, 5.13, 10.58], [3.77, 0.75, 11.11], [0.96, 8.36, 11.11], [2.46, 3.98, 11.53], [5.26, 5.14, 11.53], [3.73, 0.58, 12.98], [0.93, 8.54, 12.98], [2.35, 3.78, 13.39], [5.16, 5.34, 13.39], [2.08, 0.57, 13.89], [4.89, 8.54, 13.89], [4.07, 3.96, 13.98], [1.26, 5.16, 13.98], [1.49, 2.28, 13.98], [4.3, 6.84, 13.98], [2.53, 6.43, 15.42], [5.34, 2.69, 15.42], [2.53, 8.78, 15.42], [5.34, 0.34, 15.42], [0.76, 6.84, 16.86], [3.57, 2.28, 16.86], [3.8, 5.16, 16.86], [0.99, 3.96, 16.86], [0.17, 8.54, 16.95], [2.98, 0.57, 16.95], [5.53, 5.34, 17.45], [2.72, 3.78, 17.45], [4.14, 8.54, 17.86], [1.33, 0.58, 17.86], [5.5, 5.14, 19.36], [2.68, 3.98, 19.35], [3.97, 8.32, 19.7], [1.15, 0.83, 19.68], [3.85, 5.14, 20.24], [1.05, 3.97, 20.24], [5.68, 8.57, 20.25], [2.88, 0.61, 20.2], [3.14, 6.79, 20.24], [0.3, 2.33, 20.24], [4.34, 1.54, 21.78], [1.56, 7.64, 21.71], [4.23, 4.38, 21.9], [1.46, 4.63, 21.95], [2.96, 2.23, 23.64], [0.19, 6.87, 23.38], [0.46, 0.48, 22.86], [3.3, 8.72, 22.68], [2.82, 4.02, 23.27], [0.0, 5.08, 23.14], [2.02, 0.5, 23.87], [4.78, 8.48, 23.79], [1.44, 4.61, 24.49], [4.29, 4.63, 24.41], [0.84, 0.6, 44.44], [1.22, 3.03, 44.35], [5.23, 3.0, 44.39], [0.41, 4.39, 44.36], [2.36, 2.51, 43.22], [4.12, 2.5, 43.22], [3.24, 1.01, 43.2], [0.44, 0.54, 42.41], [4.72, 1.2, 42.14], [1.76, 1.2, 42.11], [3.24, 3.63, 42.14], [1.77, 2.82, 41.51], [4.72, 2.81, 41.51], [0.44, 4.93, 41.51], [0.43, 3.48, 41.16], [4.14, 1.5, 40.46], [2.36, 1.51, 40.45], [3.25, 3.01, 40.47], [5.17, 1.01, 39.2], [1.32, 1.01, 39.2], [3.24, 4.09, 39.2], [0.44, 3.54, 39.07], [3.24, 2.05, 37.88], [4.14, 4.58, 37.75], [2.36, 4.58, 37.75], [0.44, 1.49, 37.75], [5.16, 4.07, 36.49], [1.33, 4.06, 36.49], [0.44, 2.56, 36.48], [3.25, 2.08, 35.8], [1.92, 2.74, 35.46], [4.58, 2.74, 35.46], [3.24, 0.63, 35.45], [4.58, 4.36, 34.81], [1.92, 4.36, 34.8], [0.44, 1.91, 34.81], [3.25, 5.02, 34.46], [1.33, 3.04, 33.77], [5.16, 3.04, 33.77], [0.44, 4.55, 33.79], [2.36, 2.53, 32.51], [4.13, 2.53, 32.51], [3.24, 1.06, 32.51], [3.25, 5.06, 32.38], [0.43, 3.57, 31.19], [4.14, 1.54, 31.06], [2.36, 1.54, 31.06], [3.25, 3.01, 31.06], [5.17, 1.03, 29.82], [1.33, 1.04, 29.81], [3.24, 4.1, 29.79], [0.43, 3.63, 29.13], [4.72, 4.29, 28.77], [1.76, 4.28, 28.78], [0.44, 2.18, 28.8], [4.57, 1.34, 28.16], [1.92, 1.37, 28.13], [3.23, 3.45, 28.14], [3.25, 2.01, 27.82], [4.13, 4.57, 27.11], [2.34, 4.55, 27.07], [0.42, 1.61, 27.12], [4.69, 3.98, 25.58], [1.3, 4.1, 25.79], [0.07, 2.88, 26.07], [3.64, 1.72, 25.74], [3.65, 5.16, 44.44], [4.03, 7.59, 44.35], [2.42, 7.56, 44.39], [3.21, 8.95, 44.36], [5.17, 7.07, 43.22], [1.31, 7.06, 43.22], [0.43, 5.57, 43.2], [3.24, 5.09, 42.41], [1.91, 5.75, 42.14], [4.57, 5.76, 42.11], [0.44, 8.19, 42.14], [4.58, 7.38, 41.51], [1.91, 7.37, 41.51], [3.24, 0.37, 41.51], [3.24, 8.04, 41.16], [1.33, 6.06, 40.46], [5.16, 6.07, 40.45], [0.44, 7.57, 40.47], [2.36, 5.57, 39.2], [4.13, 5.56, 39.2], [0.43, 8.65, 39.2], [3.25, 8.1, 39.07], [0.43, 6.6, 37.88], [1.33, 9.14, 37.75], [5.17, 9.13, 37.75], [3.25, 6.05, 37.75], [2.35, 8.63, 36.49], [4.14, 8.62, 36.49], [3.25, 7.11, 36.48], [0.44, 6.64, 35.8], [4.73, 7.3, 35.46], [1.77, 7.3, 35.46], [0.44, 5.19, 35.45], [1.77, 8.92, 34.81], [4.72, 8.92, 34.8], [3.25, 6.47, 34.81], [0.44, 0.46, 34.46], [4.14, 7.6, 33.77], [2.35, 7.6, 33.77], [3.25, 9.11, 33.79], [5.17, 7.09, 32.51], [1.32, 7.08, 32.51], [0.43, 5.61, 32.51], [0.44, 0.5, 32.38], [3.24, 8.12, 31.19], [1.33, 6.1, 31.06], [5.17, 6.1, 31.06], [0.44, 7.57, 31.06], [2.35, 5.6, 29.79], [4.14, 5.61, 29.79], [0.45, 8.64, 29.79], [3.25, 8.18, 29.1], [1.92, 8.85, 28.75], [4.59, 8.84, 28.76], [3.25, 6.74, 28.74], [1.75, 5.89, 28.1], [4.73, 5.91, 28.09], [0.45, 8.03, 28.12], [0.44, 6.57, 27.75], [1.36, 0.09, 27.06], [5.17, 0.04, 27.07], [3.23, 6.1, 27.06], [2.35, 8.75, 25.69], [4.23, 8.6, 25.75], [3.19, 7.35, 25.98], [0.63, 7.17, 25.7]], "largest_force_eV_per_A": 0.07}, "notes_on_the_results": {"warnings": ["The slab of CaGa₄O₇ carries a field, by which its levels are put 0.43 eV lower at the interface than in its middle. The values are less sure for that.", "Alone, the slab of MgB₉N carries a field, by which its bare levels were moved 0.18 eV.", "Alone, the slab of MgB₉N has states deep in its gap, as a face that isn't fully reconstructed does. Its bare levels, the dipole and the work may therefore be far from a real surface's.", "The joined cell has next to no gap in r²SCAN, so the offsets depend on how the states there are filled.", "The interface has rearranged, moving an atom of O in CaGa₄O₇ by 1.4 Å. The work includes that, and another search could end elsewhere."]}, "run_times": ["structure search with the learned potential PET-MAD and D3 (204 atoms): 692 s on 16 vCPUs (AMD EPYC).", "r²SCAN+rVV10 potentials and edges of a bulk crystal in our DFT code, 2 runs (22 to 24 atoms): 4 to 10 s each on 16 vCPUs (AMD EPYC).", "HSE06 band edges of a bulk crystal in our DFT code (24 atoms): 11 s on 60 vCPUs (AMD EPYC).", "HSE06 band edges of a bulk crystal in our DFT code (22 atoms): 10 s on 16 vCPUs (Intel Xeon).", "r²SCAN+rVV10 relaxation of a slab in our DFT code, 7 runs (72 to 204 atoms): 55 to 994 s each on 16 vCPUs (AMD EPYC, Intel Xeon).", "r²SCAN+rVV10 single point of a slab in our DFT code, 7 runs (72 to 204 atoms): 21 to 155 s each on 16 vCPUs (AMD EPYC, Intel Xeon)."]}